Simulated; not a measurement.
{"film": "amorphous In–Ga–Zn oxide (In:Ga:Zn = 2:1:1)", "defect": "a doubly ionised oxygen vacancy", "series": "Oxygen vacancies in whole cells of amorphous In–Ga–Zn oxides, from film to film", "method": "Plane-wave PAW DFT in our DFT code, at the one k-point (¼, ¼, ¼) and at the film's own fixed lattice. r²SCAN found the structures, with the middle of a smooth cutoff at 330 eV in the searches and then at 540 eV. HSE06, DD-PBE0 and HISS are single points at those structures, at 510 eV. DD-PBE0 has 1/ε∞ = 0.267 of exact exchange, by the film's calculated ε∞, and HISS is a double range-separated hybrid. An even number of electrons was relaxed without spin, and then tested for a lower magnetic state in r²SCAN, but not in the hybrids. \"HSE06, relaxed\" has each structure converged again in HSE06. The search alone was at the k-point (½, ½, ½). A site is named by the metals about its O in the perfect film. A vacancy's site is the O's place that is left over when all O are matched to those by the least movement. The vacancy was relaxed at every O, and again with each near O halfway into it. Further starts came from a learned potential, which relaxed nine hard shakes at every O, and annealed the 16 lowest sites for 16 ps at up to 900 K. The neutral vacancy was relaxed at every O and about the lowest ionised forms, with metals drawn together, but had no anneal of its own, which may raise the level. A neutral form counts only if it keeps its electrons, though one that gives them to the conduction band may lie lower. A minimum or a hop wasn't kept if its atoms that move over 0.5 Å (16 or more, for a neutral form) form a chain across the cell, and so join their own images. A glass can relax for good when it's disturbed. So at low or limiting minima the defect was undone and the film relaxed, and any gain of over 0.05 eV was added back there, and at each minimum that is nearer to that film than to the first. That test can miss a gain, so a low site may still owe some of its depth to one. It can also find a gain that a form hadn't taken, which puts that form too high. A vacancy's O was put back in its own place and in other holes, 24 of them for the lowest sites. Hops between those minima were then tried in rounds, the likeliest to carry the flow first, by nudged elastic bands, and each saddle was converged and relaxed down both sides. It gets the lesser of their gains, and lies no lower than either. A converged elastic band also joins its own ends, at its top, and a low one that failed to was run longer, with twice the images. A band can step over a narrow saddle or a gain, or pass through a minimum or a hop that spans the cell, and so may join its ends too low. A minimum's chain across the cell was counted from the first film. But once the search had ended, up to two refused minima of charge +2 were tested further, if they lay over 0.05 eV under the lowest and had no chain as counted from a film that had relaxed for good. Each was kept if it stayed that low after more tests for a gain, and also after allowing for its change against plain vacancies in a cell four times as large. A gain that those tests found was also added back at any kept minimum that is nearer to its film than to every earlier one. The long-range barrier is the top of the lowest way that was found from a site to its own periodic image, over the cell's lowest site, without the zero-point energy. The diffusivity D is that of one defect in equilibrium on the whole periodic network, as the mean of three axes. The search aims at the lowest way in any direction, so D is often that of one channel, which repeats from cell to cell. Rates are from harmonic transition-state theory with quantum modes and no thermal expansion, times Skodje and Truhlar's tunnelling factor for a parabolic barrier. A prefactor is one saddle's rate divided by exp(−barrier/kT), so it includes the zero-point energy, which the barrier leaves out. Every method's rate has r²SCAN's prefactor, in which any other mode within 15 cm⁻¹ of zero counts as 15. The modes are the whole cell's, at the search's settings. A site's share of the time includes its vibrations' free energy, and a rate from the lowest site counts only for that site's share. Only the sites and saddles that matter most were converged at 540 eV, and have their own hybrids and modes. The rest keep the search's energies, moved as those moved on average, though a hybrid can reorder them by a few tenths of an eV. A linear fit of ours, of the hybrids' energies to interatomic distances, then picked any further minima of charge +2 that a hybrid might put under the lowest, and up to three of those were converged too. One was passed over if it lay in another relaxed film, or if its own or a neighbour's undoing showed a gain in r²SCAN, or by that fit one of over half its depth in a hybrid. No value is the fit's. It also picked saddles to converge, where their assumed heights made a hybrid's way across seem too low or too high. A step's free energy is never taken as lower than that of either end. Where unconverged minima more than halved D in that way, the weightiest were converged too. A missed hop would make D too low, and a missed deeper site too high. A real film also has rarer and deeper sites than one cell, and other defects that trap, so fewer defects should move more slowly there. A formation energy has the Fermi level at the same method's conduction edge, with the atoms at rest, counts O from ½O₂ and H from ½H₂, and has Kumagai and Oba's correction for a charge's images, as the mean over the cell's converged structures at that charge. The level is the Fermi level at which the lowest forms that were found at the two charges tie, wherever they lie in the cell. It's counted from that edge, so one in the gap is negative. D is the vacancy's, as the net flow of O that it carries, and not a tracer's. D at the edge is for the Fermi level at the conduction edge, if the ionised vacancy freely becomes the cell's lowest neutral one, which is assumed not to move. That one's hops would raise it, and a lower neutral form would lower it. It leaves out the charge +1, and the change in vibrations between those two. In, Ga and Zn count as bonded to O within 2.65, 2.35 and 2.5 Å, and to H within 2.45, 2.2 and 2.25. A bond to O is broken or made if it passes that by 0.15 Å on both sides.", "film's_making": "The film is modelled by 8 cubic, periodic and stoichiometric cells of 171 atoms, with no surface and no hydrogen of their own. A learned potential cooled each from a melt, at 10 K/ps from 1,900 to 700 K, at no pressure. r²SCAN relaxed the cells to zero pressure, though a cube keeps a shear stress of about 1 GPa, and aged them: it put a vacancy (neutral, and +2) or a proton at each O, or a hydride beside each metal atom, relaxed, undid that and relaxed again, and kept any form that was over 0.04 eV lower with no O–O or metal–metal bond. A wider search can still find lower ones. A sputtered or ALD film isn't made so, and its structure may differ.", "known_errors": "An ionised vacancy's change fills much of so small a cell, so one cell's figures are rough. In six cells of different compositions, r²SCAN's search went on with more starts at every O, about 65% more hops and a longer anneal at 1,000 K. That found a lower way across in three, by 0.10 to 0.32 eV, and moved the barrier by 0.13 eV (root mean square; 9%) and D at 300 °C by 0.9 of a decade. In 12 cells the lowest site and the two weightiest saddles were converged again in a cell eight times as large, in r²SCAN at the lower cutoff and with no new search. The heights of 19 saddles moved by 0.27 eV (root mean square; 19% of the mean barrier), and by up to 0.8, while 5 didn't converge. None of those cells was of lowered density. A minimum that is nearer to several relaxed films than to the first takes the greatest of their gains, which may be too much. At the search's own sites every method takes r²SCAN's gain, which the lowest has in about a third of the cells. Some of a site's depth in a hybrid may be a gain of the film's that r²SCAN lacks. The remaining tests were of single hops in such films. At the full cutoff and with opposite finite differences, 12 hops' r²SCAN prefactors moved by 0.08 of a decade (root mean square; 20%), but the harmonic approximation itself wasn't tested. At the same structures, 31 r²SCAN barriers differed in VASP by 0.05 eV (root mean square; 6%). Against the RPA at the same structures, 36 barriers of defects with H were on average 12% lower in r²SCAN, and 7 to 8% in HSE06 and DD-PBE0, while HISS's scattered by 12%. For 24 of bare vacancies, the root mean square difference was 5% in HSE06 and DD-PBE0, 10% in r²SCAN and 14% in HISS.", "lab_check": "We found no measured barrier or rate that is known to be this defect's, so these values are unchecked. Models of films' anneals and transistors' drift that were built on like calculations have missed their tests against measurements.", "cell": {"name": "cell 3", "atoms": "In36 Ga18 Zn18 O99", "side_Å": 13.0, "film's_density_g/cm³": 6.1, "defects_per_cm³": "5e+20"}, "search": "747 relaxations and 630 tried hops gave 548 minima and 278 saddles that were kept. Of those, 2 sites and 8 tops were converged at 540 eV and kept, which in r²SCAN at 300 °C have 100% of the defect's time and 79% of the resistance. The main ones are given.", "lowest_sites": [{"site": "O 120 (InGaZn2)", "film's_change": {"furthest_move": "Ga by 1.92 Å", "move_over_0.5_Å": "1 Ga, 4 Zn, 4 In and 7 O", "bonds_broken": "5 In–O, 1 Ga–O and 3 Zn–O", "bonds_made": "5 In–O, 1 Ga–O and 1 Zn–O"}, "over_the_lowest_eV": {"r²SCAN": 0.0, "HSE06": 0.0, "DD-PBE0": 0.0, "HISS": 0.09, "HSE06, relaxed": 0.0}, "share_of_the_defect's_time_in_r²SCAN": {"100 °C": "100%", "400 °C": "99%"}}, {"site": "O 91 (InGa2)", "film's_change": {"furthest_move": "Zn by 1.53 Å", "move_over_0.5_Å": "4 Zn, 9 O, 1 In and 1 Ga", "bonds_broken": "3 In–O, 1 Ga–O and 4 Zn–O", "bonds_made": "3 In–O, 2 Ga–O and 4 Zn–O"}, "over_the_lowest_eV": {"r²SCAN": 0.28, "HSE06": 0.14, "DD-PBE0": 0.11, "HISS": 0.0, "HSE06, relaxed": 0.13}, "share_of_the_defect's_time_in_r²SCAN": {"100 °C": "0%", "400 °C": "0%"}}], "lowest_way_across_in_r²SCAN": {"steps": 10}, "long-range_barrier_eV": {"r²SCAN": 1.28, "HSE06": 1.31, "DD-PBE0": 1.33, "HISS": 1.58, "HSE06, relaxed": 1.32}, "its_range_across_methods": {"eV": 0.3, "percent_of_their_mean": 22}, "that_barrier_plus_the_lowest_site's_formation_energy_eV": {"r²SCAN": 2.9, "HSE06": 3.05, "DD-PBE0": 3.82, "HISS": 4.15, "HSE06, relaxed": 3.19}, "plainly_relaxed_vacancies_over_the_lowest_site_in_r²SCAN_eV": {"least": 0.49, "median": 1.38}, "level_(+2/0)_between_the_lowest_forms,_from_the_conduction_edge_eV": {"r²SCAN": 0.5, "HSE06": 0.33, "DD-PBE0": -0.03, "HISS": 0.04, "HSE06, relaxed": 0.27}, "diffusivity": {"100 °C": {"log10_of_D_in_cm²/s": {"r²SCAN": -18.0, "HSE06": -17.6, "DD-PBE0": -17.9, "HISS": -20.0, "HSE06, relaxed": -17.7}, "range_in_decades": 2.3, "log10_of_D_at_the_edge": {"r²SCAN": -18.0, "HSE06": -17.6, "DD-PBE0": -18.8, "HISS": -20.0, "HSE06, relaxed": -17.7}}, "200 °C": {"log10_of_D_in_cm²/s": {"r²SCAN": -14.3, "HSE06": -14.0, "DD-PBE0": -14.1, "HISS": -15.7, "HSE06, relaxed": -14.0}, "range_in_decades": 1.7, "log10_of_D_at_the_edge": {"r²SCAN": -14.3, "HSE06": -14.0, "DD-PBE0": -14.9, "HISS": -15.7, "HSE06, relaxed": -14.0}}, "300 °C": {"log10_of_D_in_cm²/s": {"r²SCAN": -11.8, "HSE06": -11.6, "DD-PBE0": -11.7, "HSE06, relaxed": -11.6}, "range_in_decades": 1.3, "log10_of_D_at_the_edge": {"r²SCAN": -11.8, "HSE06": -11.6, "HSE06, relaxed": -11.6}}, "400 °C": {"log10_of_D_in_cm²/s": {"r²SCAN": -10.0, "HSE06": -9.9, "DD-PBE0": -10.0, "HISS": -11.0, "HSE06, relaxed": -9.9}, "range_in_decades": 1.1, "log10_of_D_at_the_edge": {"r²SCAN": -10.0, "HSE06": -9.9, "DD-PBE0": -10.6, "HISS": -11.0, "HSE06, relaxed": -9.9}}}, "Arrhenius_fit_of_D": {"activation_energy_eV": {"r²SCAN": 1.34, "HSE06": 1.29, "DD-PBE0": 1.31, "HISS": 1.5, "HSE06, relaxed": 1.3}, "log10_of_D0_in_cm²/s": {"r²SCAN": 0.0, "HSE06": -0.2, "DD-PBE0": -0.2, "HISS": 0.3, "HSE06, relaxed": -0.2}}, "notes": ["The defect was undone at 23 minima of charge +2, and the film gained under 0.05 eV at each."], "run_times": ["rough r²SCAN relaxations of a search, in our DFT code, 134 runs (171 atoms): 44 to 2,151 s each on 4 vCPUs (AMD EPYC, Intel Xeon).", "rough r²SCAN searches for saddles, from guesses or nudged elastic bands, with their descents, in our DFT code, 210 runs (170 atoms): 568 to 5,663 s each on 4 vCPUs (AMD EPYC, Intel Xeon).", "rough r²SCAN nudged elastic bands with twice the images, and their saddles and descents, in our DFT code (170 atoms): 1,645 s on 8 vCPUs (AMD EPYC).", "r²SCAN relaxation and single point, in our DFT code, 2 runs (170 atoms): 258 to 268 s each on 8 vCPUs (AMD EPYC, Intel Xeon).", "single points in HSE06, DD-PBE0, HISS, with the search for lower states, in our DFT code, 7 runs (170 atoms): 39 to 93 s each on one H100.", "HSE06 relaxation and single point, in our DFT code, 2 runs (170 atoms): 24 s each on one H100.", "the whole cell's rough r²SCAN force constants, by finite differences, in our DFT code, 8 runs (170 atoms): 7,282 to 17,069 s each on 4 vCPUs (AMD EPYC, Intel Xeon).", "single points in HSE06, DD-PBE0, HISS, with the search for lower states, in our DFT code, 3 runs (170 atoms): 680 to 775 s each on 16 vCPUs (AMD EPYC).", "r²SCAN saddle search and single point, in our DFT code, 8 runs (170 atoms): 207 to 548 s each on 8 vCPUs (AMD EPYC, Intel Xeon).", "HSE06 saddle search and single point, in our DFT code, 5 runs (170 atoms): 757 to 2,576 s each on 16 vCPUs (AMD EPYC, Intel Xeon).", "HSE06 saddle search and single point, in our DFT code, 3 runs (170 atoms): 34 to 42 s each on one H100.", "the whole cell's rough r²SCAN force constants, by finite differences, in our DFT code, 2 runs (170 atoms): 149 to 157 s each on one H100.", "the molecule O₂ in each method, in our DFT code (2 atoms): 291 s on 8 vCPUs (AMD EPYC)."]}